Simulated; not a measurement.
{"material": "P-4m2 AlInP₂(100) [zincblende (110)] on Pnma YScO₃(001)", "family": "junctions of semiconductors and insulators", "design": {"substrate": "YScO3", "film": "AlInP2", "fit": 1}, "method": "One abrupt interface between two stoichiometric slabs in vacuum, at 0 K, with the film strained to the substrate. Indices are on the axes of each space group's standard setting. Each crystal was relaxed beforehand in r²SCAN+rVV10 in VASP. The learned potential PET-MAD ranked its faces and endings, and with D3 chose the arrangement, and but for magnetic metals and some other magnets set the film's thinning and inner displacements and each slab's far face, which DFT holds as they are. r²SCAN+rVV10 in our DFT code (PAW, 480 eV, dipole correction) relaxed up to 6 Å on each side of the interface, and the same atoms of each slab alone, for up to three pairs of endings. The values are those of the pair with the highest work of separation less the cost of its two cuts, which is the potential's less what the bare slabs gain in DFT. Band edges are those of the unstrained bulk crystals in HSE06, plus any spin–orbit shift from r²SCAN in VASP, lined up by the atoms' potentials in each slab's middle, and followed to the interface along any field there.", "check_against_measurements": {"summary": "The valence offsets were compared with published measurements on 103 pairs, whatever face was measured, and the conduction offsets on 40, many of them derived from measured gaps. They were 0.91 and 0.93 eV off (root mean square). Half of the valence offsets were within 0.38 eV, but 19 missed by over 1 eV, and the worst by 3.9 eV. Sorted afterwards, those with a face that is said to be made neutral by a partly filled plane, or with a warning of a field, did no better than predicting no change, and those with a gap of over 6 eV were about 1.2 eV off. The work and the dipole are unchecked. About a fifth of the library was added after this comparison: most of its magnets, ordered alloys and semimetals, every crystal of over 24 atoms, and those with Pr, Nd or a noble gas.", "properties": {"valence offset": {"bar": "missed, with a mean error in a change of 0.92 eV, against a bar of 0.35 and 1.76 for predicting no change", "least_change_taken_as_resolved": "0.95 eV"}, "conduction offset": {"bar": "missed, with a mean error in a change of 0.70 eV, against a bar of 0.35 and 1.42 for predicting no change", "least_change_taken_as_resolved": "0.95 eV"}}}, "warnings": ["Under this face, AlInP₂'s ordered cell has planes with unlike shares of In and Al, where a random alloy's are alike. So its bare levels and the values belong to this ordering and ending, and needn't be the alloy's.", "AlInP₂ is a small ordered cell, which stands for a crystal whose mixed atoms are usually disordered. Its gap and band edges may differ from a random one's by a few tenths of an eV.", "Nothing tests how far the two crystals would react in time, or whether this interface could be grown. Other faces, endings or oxygen contents can give very different values."], "substrate": {"formula": "YScO3", "space_group": "Pnma", "lattice_lengths_A": [5.715, 7.888, 5.417], "face": "(001)", "cells_in_the_ending": 1, "outer_planes_before_relaxing": "O₂, O at 0.3 Å, Y₂Sc₂ at 1.0 Å, O at 1.7 Å", "on_the_relaxed_bare_face": "each element's outermost atom lies at a depth of 0.0 Å for O, 0.7 Å for Y and 0.8 Å for Sc", "hse06_gap_eV": 6.3, "r2scan_rvv10_gap_without_spin_orbit_coupling_eV": 5.03, "spin_orbit_coupling_included": true, "bare_ionisation_energy_eV": 6.72, "bare_electron_affinity_eV": 0.42}, "film": {"formula": "AlInP2", "space_group": "P-4m2", "lattice_lengths_A": [4.0, 4.0, 5.688], "face": "(100)", "cells_in_the_ending": 1, "outer_planes_before_relaxing": "AlP, InP at 2.0 Å", "on_the_relaxed_bare_face": "each element's outermost atom lies at a depth of 0.0 Å for P, 0.7 Å for Al and 2.1 Å for In", "note": "The lattice lengths are the unstrained crystal's, and the bare levels the strained film's.", "hse06_gap_eV": 2.19, "r2scan_rvv10_gap_without_spin_orbit_coupling_eV": 1.84, "spin_orbit_coupling_included": true, "bare_ionisation_energy_eV": 5.93, "bare_electron_affinity_eV": 3.74}, "fit": "2 cells of AlInP₂(100) on 1 of YScO₃(001), with [001] along [100], in 45.1 Å² and 110 atoms; the film is strained by +0.5% and −1.4% in the plane and +0.2% along its normal", "values": {"valence_offset_eV": 2.34, "conduction_offset_eV": -1.77, "work_of_separation_J_per_m2": 2.09, "shortest_distance_across_A": 1.79, "interface_dipole_eV": 1.55, "alignment": "straddling (type I), with the lower conduction edge in AlInP₂ and the higher valence edge in AlInP₂"}, "standard_errors": {}, "definitions": {"valence_offset_eV": "The film's valence edge less the substrate's.", "conduction_offset_eV": "The film's conduction edge less the substrate's.", "work_of_separation_J_per_m2": "The energy to part the interface into two relaxed slabs, with the film still strained.", "shortest_distance_across_A": "The shortest distance between an atom of the substrate and one of the film.", "interface_dipole_eV": "How far joining raises the film's levels against the substrate's, from where a common vacuum level puts them."}, "search": ["the learned potential PET-MAD, with D3's dispersion, relaxed 32 placings of 2 pairs of endings, and has a work of separation of 2.15 J/m² for this one", "YScO₃ ends, before relaxing and in one cell of its face, in O₂, O at 0.3 Å, Y₂Sc₂ at 1.0 Å, O at 1.7 Å", "AlInP₂ ends, before relaxing and in one cell of its face, in AlP, InP at 2.0 Å", "AlInP₂'s indices are on its ordered cell's axes, and its (100) is the (110) face of its parent zincblende"], "other_endings": ["in the same DFT with AlInP₂ ending in InP, AlP at 2.0 Å, which ranks 0.63 J/m² behind: valence offset +1.84 eV, conduction offset −2.27 eV, dipole +0.88 eV and work of separation 1.46 J/m², with a bare ionisation energy of 5.76 eV for AlInP₂ and In–O nearest across (its joined cell's furthest atom, of O, moved 0.55 Å)"], "bonding": "shortest distance across 1.79 Å (Al–O, the film's atom first); contacts within 1.17 times their covalent radii and 0.7 Å of both atoms' shortest: Al–O 4.4 per nm² at 1.79 Å, P–Y 4.4 per nm² at 2.76–2.78 Å", "structure": {"cell_A": [[5.715, 0.0, 0.0], [0.0, 7.888, 0.0], [0.0, 0.0, 51.2]], "symbols": "O O O Y Sc Sc Y O O O O O O Y Sc Sc Y O O O O O O Y Sc Sc Y O O O O O O Y Sc Sc Y O O O O O O Y Sc Sc Y O O O O O O Y Sc Sc Y O O O O O O Y Sc Sc Y O O O In P Al P In P Al P In P Al P In P Al P In P Al P In P Al P In P Al P In P Al P In P Al P In P Al P", "substrate_atoms": 70, "positions_from_the_learned_potential_A": [[2.09, 3.76, 6.75], [2.09, 0.18, 6.75], [0.33, 5.92, 7.02], [3.08, 1.97, 7.49], [0.22, 7.85, 7.54], [0.22, 3.98, 7.53], [2.61, 5.92, 7.52], [5.35, 1.97, 7.78], [4.06, 4.49, 8.6], [4.07, 7.34, 8.61], [1.08, 4.36, 9.29], [1.09, 7.46, 9.29], [2.53, 1.97, 9.56], [5.36, 5.91, 10.07], [2.9, 7.87, 10.24], [2.9, 3.96, 10.24], [0.38, 1.97, 10.35], [3.2, 5.92, 10.94], [4.61, 3.38, 11.28], [4.61, 0.57, 11.28], [1.76, 3.41, 11.91], [1.76, 0.53, 11.91], [0.33, 5.92, 12.24], [3.22, 1.97, 12.83], [0.0, 0.0, 12.94], [0.0, 3.94, 12.94], [2.49, 5.92, 13.04], [5.39, 1.97, 13.64], [3.96, 4.48, 13.96], [3.96, 7.36, 13.96], [1.1, 4.48, 14.62], [1.1, 7.36, 14.62], [2.53, 1.97, 14.94], [5.35, 5.92, 15.54], [2.86, 0.0, 15.65], [2.86, 3.94, 15.65], [0.36, 1.97, 15.75], [3.18, 5.92, 16.35], [4.61, 3.41, 16.67], [4.61, 0.53, 16.67], [1.76, 3.41, 17.33], [1.76, 0.53, 17.33], [0.33, 5.92, 17.65], [3.22, 1.97, 18.25], [0.0, 0.0, 18.35], [0.0, 3.94, 18.35], [2.49, 5.92, 18.46], [5.39, 1.97, 19.06], [3.96, 4.48, 19.38], [3.96, 7.36, 19.38], [1.12, 4.48, 20.02], [1.12, 7.35, 20.02], [2.52, 1.97, 20.42], [5.36, 5.91, 20.97], [2.85, 0.0, 21.03], [2.85, 3.94, 21.03], [0.32, 1.97, 21.21], [3.16, 5.92, 21.66], [4.7, 3.62, 21.99], [4.7, 0.32, 22.0], [1.77, 3.5, 22.8], [1.79, 0.42, 22.82], [0.34, 5.92, 23.16], [3.1, 1.97, 23.77], [5.65, 0.02, 23.77], [5.65, 3.92, 23.76], [2.6, 5.93, 23.71], [5.28, 1.97, 24.0], [3.82, 4.25, 24.75], [3.82, 7.6, 24.76], [5.54, 1.97, 43.86], [4.19, 3.94, 44.45], [3.08, 3.94, 42.36], [1.77, 1.97, 42.31], [0.23, 1.97, 40.26], [4.36, 3.94, 40.31], [3.11, 3.94, 38.29], [1.79, 1.97, 38.29], [0.25, 1.98, 36.29], [4.39, 3.95, 36.29], [3.11, 3.94, 34.28], [1.79, 1.97, 34.28], [0.25, 1.98, 32.28], [4.39, 3.95, 32.28], [3.1, 3.93, 30.28], [1.76, 1.98, 30.25], [0.26, 1.98, 28.18], [4.4, 3.95, 28.31], [3.06, 4.06, 26.36], [1.88, 1.98, 26.23], [5.54, 5.92, 43.86], [4.19, 7.89, 44.45], [3.08, 7.89, 42.36], [1.77, 5.92, 42.31], [0.23, 5.92, 40.26], [4.36, 0.0, 40.31], [3.11, 7.89, 38.29], [1.79, 5.91, 38.29], [0.25, 5.92, 36.29], [4.39, 0.01, 36.29], [3.11, 7.89, 34.28], [1.79, 5.91, 34.28], [0.25, 5.92, 32.28], [4.39, 0.01, 32.28], [3.1, 0.04, 30.29], [1.82, 5.92, 30.31], [0.21, 5.93, 28.37], [4.4, 0.01, 28.31], [3.06, 7.79, 26.37], [1.55, 5.93, 26.28]], "relaxed_positions_A": [[2.09, 3.76, 6.75], [2.09, 0.18, 6.75], [0.33, 5.92, 7.02], [3.08, 1.97, 7.49], [0.22, 7.85, 7.54], [0.22, 3.98, 7.53], [2.61, 5.92, 7.52], [5.35, 1.97, 7.78], [4.06, 4.49, 8.6], [4.07, 7.34, 8.61], [1.08, 4.36, 9.29], [1.09, 7.46, 9.29], [2.53, 1.97, 9.56], [5.36, 5.91, 10.07], [2.9, 7.87, 10.24], [2.9, 3.96, 10.24], [0.38, 1.97, 10.35], [3.2, 5.92, 10.94], [4.61, 3.38, 11.28], [4.61, 0.57, 11.28], [1.76, 3.41, 11.91], [1.76, 0.53, 11.91], [0.33, 5.92, 12.24], [3.22, 1.97, 12.83], [0.0, 0.0, 12.94], [0.0, 3.94, 12.94], [2.49, 5.92, 13.04], [5.39, 1.97, 13.64], [3.96, 4.48, 13.96], [3.96, 7.36, 13.96], [1.1, 4.48, 14.62], [1.1, 7.36, 14.62], [2.53, 1.97, 14.94], [5.35, 5.92, 15.54], [2.86, 0.0, 15.65], [2.86, 3.94, 15.65], [0.36, 1.97, 15.75], [3.18, 5.92, 16.35], [4.61, 3.41, 16.67], [4.61, 0.53, 16.67], [1.76, 3.41, 17.33], [1.76, 0.53, 17.33], [0.33, 5.92, 17.65], [3.22, 1.97, 18.25], [0.0, 0.0, 18.35], [0.0, 3.94, 18.35], [2.49, 5.92, 18.46], [5.39, 1.97, 19.06], [3.96, 4.48, 19.38], [3.96, 7.36, 19.38], [1.13, 4.49, 20.01], [1.13, 7.35, 20.01], [2.52, 1.97, 20.42], [5.36, 5.92, 20.98], [2.85, 0.0, 21.02], [2.85, 3.94, 21.02], [0.32, 1.97, 21.24], [3.15, 5.92, 21.65], [4.71, 3.65, 21.98], [4.71, 0.29, 21.98], [1.78, 3.51, 22.81], [1.79, 0.43, 22.81], [0.33, 5.92, 23.15], [3.12, 1.97, 23.77], [5.66, 0.01, 23.78], [5.66, 3.94, 23.78], [2.61, 5.92, 23.7], [5.3, 1.97, 23.91], [3.82, 4.22, 24.76], [3.82, 7.62, 24.76], [5.52, 1.97, 43.89], [4.17, 3.94, 44.48], [3.07, 3.94, 42.39], [1.75, 1.97, 42.33], [0.22, 1.97, 40.29], [4.35, 3.94, 40.34], [3.09, 3.94, 38.32], [1.78, 1.97, 38.32], [0.23, 1.98, 36.32], [4.38, 3.95, 36.32], [3.09, 3.94, 34.31], [1.78, 1.97, 34.31], [0.23, 1.98, 32.31], [4.38, 3.95, 32.31], [3.08, 3.93, 30.31], [1.74, 1.98, 30.27], [0.25, 1.98, 28.2], [4.38, 3.95, 28.31], [3.04, 4.05, 26.37], [1.83, 1.98, 26.21], [5.52, 5.92, 43.89], [4.17, 7.89, 44.48], [3.07, 7.89, 42.39], [1.75, 5.91, 42.33], [0.22, 5.92, 40.29], [4.35, -0.0, 40.34], [3.09, 7.89, 38.32], [1.78, 5.91, 38.32], [0.23, 5.92, 36.32], [4.38, 0.01, 36.32], [3.09, 7.89, 34.31], [1.78, 5.91, 34.31], [0.23, 5.92, 32.31], [4.38, 0.01, 32.31], [3.08, 0.03, 30.31], [1.8, 5.92, 30.32], [0.19, 5.92, 28.38], [4.38, 0.01, 28.31], [3.04, 7.79, 26.37], [1.53, 5.92, 26.26]], "largest_force_eV_per_A": 0.06}, "run_times": ["structure search with the learned potential PET-MAD and D3 (110 atoms): 258 s on 16 vCPUs (AMD EPYC).", "r²SCAN+rVV10 potentials and edges of a bulk crystal in our DFT code, 2 runs (4 to 20 atoms): 5 to 13 s each on 16 vCPUs (AMD EPYC).", "HSE06 band edges of a bulk crystal in our DFT code (20 atoms): 14 s on 60 vCPUs (AMD EPYC).", "HSE06 band edges of a bulk crystal in our DFT code (4 atoms): 7 s on 16 vCPUs (AMD EPYC).", "r²SCAN+rVV10 relaxation of a slab in our DFT code, 5 runs (40 to 110 atoms): 27 to 171 s each on 16 vCPUs (AMD EPYC, Intel Xeon).", "r²SCAN+rVV10 single point of a slab in our DFT code, 5 runs (40 to 110 atoms): 14 to 86 s each on 16 vCPUs (AMD EPYC, Intel Xeon)."]}